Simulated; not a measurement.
{"reaction": "Hf(CH3O)Cl3 + CH3OH → Hf(CH3O)2Cl2 + HCl", "what": "Protolysis in the gas: the CH3O of CH3OH takes the place of Cl on Hf, and that leaves with its H.", "about": "One reaction of two uncharged molecules in the gas. The first is a precursor for atomic layer or chemical vapour deposition, a fragment of one or the product of its earlier exchanges, and the other a co-reactant, etchant, by-product or radical that it may meet. Such reactions run where doses overlap, and are only analogues of those on a surface. The reaction was listed by rule, so the same pair may react faster in another way, and its molecules may never have been made. Each is taken as a monomer, though some, such as BH3 and many of Al's, dimerise. Formulas show which atoms are joined, and no multiple bonds.", "method": {"program": "PySCF 2.15.1, in Gaussian basis sets with density fitting. Elements beyond Kr have scalar-relativistic core potentials, and lighter ones no relativity.", "search": "The learned potential OrbMol-v2 searched each molecule's shapes, conformers and spins. It sought the path from random guesses with the bonds half made, and by drawing the free molecules together, and followed each saddle down on both sides. Isomers of one complex are taken to interconvert freely.", "structures": "The lowest few forms of each molecule and the lowest path's saddles were relaxed in ωB97X-D3(BJ), in def2-TZVP with def2-SVP on C and H. So were that path's intermediates, and the reactants' complex and the deepest one where the potential binds them by over 34 kJ/mol, in one whole spin. That functional also gave the harmonic vibrations (by finite differences), the dipoles, the Mayer bond orders and the Hirshfeld charges, whose free atoms are spherical, spin-restricted Hartree–Fock ones.", "energies": "Single points on those structures in def2-TZVPD, with no counterpoise correction. ωB97M-V is the main method, and each molecule has the spin that is lowest in it. Open shells are unrestricted, and so is a singlet saddle, pair's complex or molecule with a partly filled d shell, where ωB97X-D3(BJ) finds that lower. Those states were tested for stability only in that functional, from which the others start. The d⁰ molecules of Cr, Ru and Os were tested too, unless a doubt says otherwise, but are taken as open shells only where all four functionals prefer that by 8 kJ/mol or more, since exact exchange favours it. Other singlet molecules are restricted and untested. r²SCAN has no exact exchange, and usually puts barriers too low. Spin–orbit coupling is left out, but for the levels of free O, OH and halogen atoms, which are from separate first-order PBE0 runs in our DFT code.", "CCSD(T)": "On restricted Hartree–Fock orbitals with a frozen core, in def2-TZVPP, plus MP2's change on going to def2-QZVPP. It isn't extrapolated to a complete basis. Transition metals' outer s and p shells, and the d shells of Ga to Br and In to I, are correlated in these valence bases with no counterpoise correction, which overbinds their saddles and complexes (by up to 26 kJ/mol, or 39%, in a few tests in MP2).", "thermal_terms": "Ideal gases at 1 bar, of rigid rotors with unscaled harmonic vibrations, each in one conformer. The entropy of modes under about 100 cm⁻¹ is damped by Grimme's formula. All the methods share these terms.", "rates": "Transition-state theory from the free reactants over each saddle, with Eckart's tunnelling. That is in series with their meeting, as hard spheres 5 Å across, and with the products' parting, by detailed balance with such a meeting (or for a single product, with its falling apart at kT/h). They're forward rates, in the limit of high pressure, with any complex in a steady state. An error of 10 kJ/mol changes one eightfold at 300 °C. The shared entropies' error can be tenfold too, and isn't in the spread."}, "known_errors": ["Against measurements on small molecules, ωB97M-V missed three of our five marks. Its reaction enthalpies are off by 7 kJ/mol on average (8%) in 27 cases with no transition metal, which passed, and by 20 (24%) in 14 with one, which missed. Its 16 rates of abstraction are off threefold on average, which passed. Its 12 other rates are off twentyfold, and their changes between like cases by 106%, which missed. The worst are its only two of transition metals: Ti(NMe2)4 with NH3 is ten million times too slow, for no known reason, and Fe(CO)4 with H2, which changes spin, 20,000 times too fast. Its 20 activation energies are off by 7 kJ/mol (42%), which missed. In that order CCSD(T), which lacks that Ti case, is off by 6%, 16%, elevenfold, eightfold and 21%. Four more cases have no calculated rate. Nearly all the rates are of silanes and germanes, and none is of Mo, W, Ru, Rh or Ir, nor of an exchange between centres, a silylation, an addition to an oxo or a transfer of O.", "In 47 random cases with a rate, most of them small, a separate search from other random starts gave one over ten times higher in 1 (2%), by 300,000 times, and over ten times lower in 2.", "DFT refines only the potential's lowest saddle for a stage, unless that fails. "], "molecules": {"Hf(CH3O)Cl3": {"spin": "singlet", "reacting_bonds": ["Hf–Cl 2.34 Å, order 1.09"], "charges_e": ["Hf +0.71"], "dipole_D": 3.44, "symmetry_number": 3}, "CH3OH": {"spin": "singlet", "reacting_bonds": ["H–O 0.96 Å, order 0.98"], "dipole_D": 1.78, "symmetry_number": 1}, "Hf(CH3O)2Cl2": {"spin": "singlet", "reacting_bonds": ["Hf–O 1.89 Å, order 1.10"], "charges_e": ["Hf +0.77"], "dipole_D": 4.16, "symmetry_number": 2}, "HCl": {"spin": "singlet", "reacting_bonds": ["H–Cl 1.28 Å, order 0.99"], "dipole_D": 1.26, "symmetry_number": 1}}, "reaction_enthalpy_at_298_K_kJ_mol": {"ωB97M-V": 9.0, "PW6B95-D3(BJ)": 11.0, "PBE0-D3(BJ)": 14.0, "r²SCAN-D4": 11.2, "CCSD(T)": 6.0, "range": "8.0 kJ/mol, 78% of their mean size", "signs": "agree"}, "of_which_zero_point_kJ_mol": -11.1, "reaction_entropy_at_298_K_J_mol_K": -10.9, "ωB97M-V_reaction_free_energy_at_1_bar_kJ_mol": {"100 °C": 13.7, "200 °C": 15.5, "300 °C": 17.3, "400 °C": 19.1}, "paths": [{"whole_spin": "singlet", "tries": 160, "path": "The lowest found. A lower one may exist.", "stages": [{"saddle_between": "the reactants' complex and the products' complex, by descents on the potential, whose saddle is like this one", "imaginary_mode_cm-1": "180i", "enthalpy_over_the_free_reactants_at_298_K_kJ_mol": {"ωB97M-V": 4.0, "PW6B95-D3(BJ)": 8.2, "PBE0-D3(BJ)": 4.3, "r²SCAN-D4": -2.7, "CCSD(T)": 1.9, "range": "10.9 kJ/mol, of values near zero", "signs": "differ"}, "of_which_zero_point_kJ_mol": -7.9, "entropy_at_298_K_J_mol_K": -155.4, "parting": ["Hf–Cl 2.86 Å, order 0.32", "H–O 1.51 Å, order 0.15"], "forming": ["Hf–O 2.00 Å, order 0.82", "H–Cl 1.37 Å, order 0.76"], "charge_on_the_first_reactants_atoms_e": 0.01, "structure_Å": "Hf 0.00 0.00 0.00; C -0.26 2.62 -1.93; H 0.78 2.99 -1.98; H -0.90 3.42 -1.53; H -0.60 2.38 -2.95; O -0.34 1.48 -1.12; Cl -1.78 -1.47 -0.46; Cl 2.62 1.13 0.16; Cl -0.23 0.46 2.30; C 1.67 -2.56 -1.06; H 0.70 -3.07 -1.17; H 2.17 -2.51 -2.03; H 2.30 -3.13 -0.36; O 1.47 -1.25 -0.55; H 2.48 -0.17 -0.28"}], "lowest_complexes_found": [{"what": "the reactants' complex", "enthalpy_over_the_free_reactants_at_298_K_kJ_mol": {"ωB97M-V": -82.7, "PW6B95-D3(BJ)": -77.1, "PBE0-D3(BJ)": -75.7, "r²SCAN-D4": -79.5, "range": "7.0 kJ/mol, 9% of their mean size", "signs": "agree"}, "entropy_at_298_K_J_mol_K": -151.4, "parting": ["Hf–Cl 2.39 Å, order 0.94", "H–O 0.97 Å, order 0.94"], "forming": ["Hf–O 2.32 Å, order 0.32", "H–Cl 2.64 Å, order 0.02"], "charge_on_the_first_reactants_atoms_e": -0.22}]}], "rates": {"°C": [100, 200, 300, 400], "log10_rate_constant_cm3_per_molecule_and_s": {"ωB97M-V": [-15.2, -14.9, -14.8, -14.6], "PW6B95-D3(BJ)": [-15.7, -15.4, -15.1, -14.9], "PBE0-D3(BJ)": [-15.2, -15.0, -14.8, -14.6], "r²SCAN-D4": [-14.2, -14.2, -14.1, -14.1], "CCSD(T)": [-14.9, -14.7, -14.6, -14.4], "range": [1.5, 1.2, 1.0, 0.8]}, "ωB97M-V_log10_chance_per_collision": [-5.8, -5.6, -5.5, -5.3], "ωB97M-V_limited_at_300_°C_by": "a saddle", "ωB97M-V_tunnelling_factor_at_the_highest_saddle": [1.0, 1.0, 1.0, 1.0]}, "run_times": ["search over shapes, conformers and spins, with the learned potential OrbMol-v2, 4 runs (2 to 13 atoms): 10 to 41 s each on 4 vCPUs (AMD EPYC, Intel Xeon).", "ωB97X-D3(BJ) relaxations and vibrations, and single points in four functionals, in PySCF, 2 runs (9 to 13 atoms): 410 to 633 s each on 8 vCPUs (AMD EPYC).", "ωB97X-D3(BJ) relaxations and vibrations, and single points in four functionals, in PySCF, 2 runs (2 to 6 atoms): 8 to 31 s each on 4 vCPUs (AMD EPYC).", "search for a reaction's path, with the learned potential OrbMol-v2, 2 runs (15 atoms): 351 to 462 s each on 16 vCPUs (AMD EPYC).", "ωB97X-D3(BJ) saddle search and vibrations, and single points in four functionals, in PySCF (15 atoms): 2,538 s on 8 vCPUs (AMD EPYC).", "ωB97X-D3(BJ) relaxation of a complex, its vibrations, and single points in four functionals, in PySCF (15 atoms): 1,669 s on 8 vCPUs (AMD EPYC).", "CCSD(T) in a triple-zeta basis, and MP2 in that and a quadruple-zeta one, in PySCF (15 atoms): 2,615 s on 32 vCPUs (AMD EPYC).", "CCSD(T) in a triple-zeta basis, and MP2 in that and a quadruple-zeta one, in PySCF, 2 runs (9 to 13 atoms): 1,021 to 3,967 s each on 16 vCPUs (AMD EPYC).", "CCSD(T) in a triple-zeta basis, and MP2 in that and a quadruple-zeta one, in PySCF, 2 runs (2 to 6 atoms): 4 to 21 s each on 4 vCPUs (AMD EPYC)."]}